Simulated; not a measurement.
{"series": "Core-level shifts of the host's atoms around native defects in zinc-blende AlAs", "what_changes": "the defect, its site and its charge", "about": "These values are gathered from the members' own records, and the series may have further members that aren't given here. A pair of members is compared in the methods that have both. The methods disagree on it if two put it in opposite orders, each by more than any stated margin, and it's otherwise too close to tell if one is within that margin. Signs are counted likewise. A percentage is null where the mean size is within the margin. Agreement between methods doesn't show that they're right.", "quantities": [{"quantity": "the Al 2p shift of the defect's own Al, or else of the one whose bonds it changes most, or if our count of bonds finds none, of the one within 5.5 Å that has the largest initial-state shift, against its own site in the perfect crystal (or, if it's on none, the mean of the sites), in eV", "methods_and_checks": ["Each is a ΔSCF shift in VASP, with a whole core hole, on r²SCAN's structure in a cell of 216 sites, and is positive for a higher binding energy. A small v is a vacancy. This method missed its lab check: r²SCAN's shifts of hosts' atoms were a mean 56% off those measured for the same bonds at surfaces, at interfaces and in films, mostly too large at charged defects and too small at neutral ones, and its shifts of guests were 89% off. That of Si–H in silicon had the wrong sign, and no metal's line was checked. In our tests on a few gas molecules, the frozen core of this PAW file for Al put two Al 2p shifts a mean 0.15 eV (12%) off all-electron ΔSCF's in PySCF. With one k-point, atoms that should be alike beside a deep defect in silicon can differ in their places and shifts, and the most shifted of them is the one given. This host has shown the same error."], "members": [{"member": "Al_As(+4)", "note": "The Al is part of the defect itself, on no site of Al's own or sharing one, and has 3 As at 2.63 Å and 6 Al at 2.85 to 3.24 Å. With the hole the far atoms feel only part of the charge that they do of a hole in the perfect crystal (73% in PBEsol). So some charge may have fallen towards that hole, or another final state may lie close by, and this shift is less sure.", "r²SCAN": 1.92, "HSE06": 2.05, "PBEsol": 1.8}, {"member": "Al_As(-2)", "note": "The Al is part of the defect itself, on no site of Al's own or sharing one, and has 4 Al at 2.44 to 2.45 Å.", "r²SCAN": -4.22, "HSE06": -4.15, "PBEsol": -3.73}, {"member": "As_Al(+2)", "note": "The Al is on or near a site of its own, 4.1 Å from the nearest part of the defect, and has 4 As at 2.44 to 2.52 Å. It was chosen for its initial-state shift.", "r²SCAN": 0.64, "HSE06": 0.66, "PBEsol": 0.61}, {"member": "As_Al(0)", "note": "The Al is on or near a site of its own, 4.1 Å from the nearest part of the defect, and has 4 As at 2.45 to 2.46 Å. It was chosen for its initial-state shift.", "r²SCAN": 0.0, "HSE06": 0.0, "PBEsol": 0.0}, {"member": "v_Al(-3)", "note": "The Al is on or near a site of its own, 3.9 Å from the nearest part of the defect, and has 4 As at 2.40 to 2.49 Å. It was chosen for its initial-state shift.", "r²SCAN": -1.07, "HSE06": -1.06, "PBEsol": -1.0}, {"member": "v_Al–v_As(-2)", "note": "The Al is on or near a site of its own, 2.2 Å from the nearest part of the defect, and has 3 As at 2.48 to 2.50 Å.", "r²SCAN": -0.37, "HSE06": -0.28, "PBEsol": -0.33}, {"member": "v_Al–v_As(0)", "note": "The Al is on or near a site of its own, 3.0 Å from the nearest part of the defect, and has 3 As at 2.39 to 2.41 Å. Another Al's initial-state shift in r²SCAN is the other way, -0.39 eV against this one's +0.76. With the hole the lowest empty level lies only 0.09 eV in r²SCAN and 0.05 eV in PBEsol above the highest filled one, at this k-point. So some charge may have fallen towards that hole, or another final state may lie close by, and this shift is less sure.", "r²SCAN": 0.66, "HSE06": 0.78, "PBEsol": 0.61}, {"member": "v_As(+1)", "note": "The Al is on or near a site of its own, 2.4 Å from the nearest part of the defect, and has 3 As at 2.46 Å.", "r²SCAN": 0.42, "HSE06": 0.5, "PBEsol": 0.42}, {"member": "v_As(+3)", "note": "The Al is on or near a site of its own, 3.1 Å from the nearest part of the defect, and has 3 As at 2.39 Å. With the hole the lowest empty level lies only 0.16 eV in PBEsol above the highest filled one, at this k-point. So some charge may have fallen towards that hole, or another final state may lie close by, and this shift is less sure.", "r²SCAN": 1.43, "HSE06": 1.51, "PBEsol": 1.35}, {"member": "v_As(-1)", "note": "The Al is on or near a site of its own, 2.1 Å from the nearest part of the defect, and has 3 As at 2.48 to 2.68 Å and 1 Al at 2.86 Å.", "r²SCAN": -0.52, "HSE06": -0.46, "PBEsol": -0.44}], "agreement": {"margin": 0.1, "all methods": {"on_each_member's_sign": {"agree": 9, "disagree": 0, "too_close_to_tell": 1}, "on_each_pair's_order": {"agree": 44, "disagree": 0, "too_close_to_tell": 1}}, "HSE06 against r²SCAN": {"on_each_member's_sign": {"agree": 9, "disagree": 0, "too_close_to_tell": 1}, "on_each_pair's_order": {"agree": 44, "disagree": 0, "too_close_to_tell": 1}, "mean_difference": 0.066, "mean_absolute_difference_as_percent_of_the_mean_size": 5.9, "mean_absolute_difference_in_changes_between_members_as_percent_of_their_mean_size": 2.9}, "PBEsol against r²SCAN": {"on_each_member's_sign": {"agree": 9, "disagree": 0, "too_close_to_tell": 1}, "on_each_pair's_order": {"agree": 44, "disagree": 0, "too_close_to_tell": 1}, "mean_difference": 0.04, "mean_absolute_difference_as_percent_of_the_mean_size": 8.5, "mean_absolute_difference_in_changes_between_members_as_percent_of_their_mean_size": 9.0}}}, {"quantity": "the As 3d shift of any As that is bonded to H, or else of the defect's own As, or else of the one whose bonds it changes most, or if our count of bonds finds none, of the one within 5.5 Å that has the largest initial-state shift, against its own site in the perfect crystal (or, if it's on none, the mean of the sites), in eV", "methods_and_checks": ["Each is a ΔSCF shift in VASP, with a whole core hole, on r²SCAN's structure in a cell of 216 sites, and is positive for a higher binding energy. A small v is a vacancy. This method missed its lab check: r²SCAN's shifts of hosts' atoms were a mean 56% off those measured for the same bonds at surfaces, at interfaces and in films, mostly too large at charged defects and too small at neutral ones, and its shifts of guests were 89% off. That of Si–H in silicon had the wrong sign, and no metal's line was checked. This PAW file for As freezes the shallow 3d shell that holds the hole, which can put its shifts off, above all beside O or F. With one k-point, atoms that should be alike beside a deep defect in silicon can differ in their places and shifts, and the most shifted of them is the one given. This host has shown the same error."], "members": [{"member": "Al_As(+4)", "note": "The As is on or near a site of its own, 2.6 Å from the nearest part of the defect, and has 5 Al at 2.47 to 2.64 Å. It was chosen for its initial-state shift. With the hole the far atoms feel only part of the charge that they do of a hole in the perfect crystal (68% in r²SCAN). So some charge may have fallen towards that hole, or another final state may lie close by, and this shift is less sure.", "r²SCAN": 1.64, "HSE06": 1.64, "PBEsol": 1.5}, {"member": "Al_As(-2)", "note": "The As is on or near a site of its own, 4.1 Å from the nearest part of the defect, and has 4 Al at 2.42 to 2.49 Å. It was chosen for its initial-state shift.", "r²SCAN": -0.71, "HSE06": -0.72, "PBEsol": -0.67}, {"member": "As_Al(+2)", "note": "The As is part of the defect itself, on no site of As's own or sharing one, and has 4 As at 2.48 Å. With the hole the lowest empty level lies only 0.09 eV in r²SCAN above the highest filled one, at this k-point, and the far atoms feel only part of the charge that they do of a hole in the perfect crystal (51% in r²SCAN). So some charge may have fallen towards that hole, or another final state may lie close by, and this shift is less sure.", "r²SCAN": 2.89, "HSE06": 2.95}, {"member": "As_Al(0)", "note": "The As is part of the defect itself, on no site of As's own or sharing one, and has 4 As at 2.59 to 2.61 Å. With the hole the far atoms feel only part of the charge that they do of a hole in the perfect crystal (67% in r²SCAN). So some charge may have fallen towards that hole, or another final state may lie close by, and this shift is less sure.", "r²SCAN": 1.04, "HSE06": 1.11, "PBEsol": 0.91}, {"member": "v_Al(-3)", "note": "The As is on or near a site of its own, 2.2 Å from the nearest part of the defect, and has 3 Al at 2.40 to 2.41 Å. With the hole the far atoms feel only part of the charge that they do of a hole in the perfect crystal (72% in r²SCAN). So some charge may have fallen towards that hole, or another final state may lie close by, and this shift is less sure.", "r²SCAN": -1.76, "HSE06": -1.76, "PBEsol": -1.61}, {"member": "v_Al–v_As(-2)", "note": "The As is on or near a site of its own, 2.2 Å from the nearest part of the defect, and has 3 Al at 2.40 to 2.42 Å.", "r²SCAN": -1.49, "HSE06": -1.5, "PBEsol": -1.37}, {"member": "v_Al–v_As(0)", "note": "The As is on or near a site of its own, 2.2 Å from the nearest part of the defect, and has 3 Al at 2.40 to 2.43 Å.", "r²SCAN": -0.98, "HSE06": -0.98, "PBEsol": -0.86}, {"member": "v_As(+1)", "note": "The As is on or near a site of its own, 4.0 Å from the nearest part of the defect, and has 4 Al at 2.45 to 2.49 Å. It was chosen for its initial-state shift.", "r²SCAN": 0.33, "HSE06": 0.33, "PBEsol": 0.3}, {"member": "v_As(+3)", "note": "The As is on or near a site of its own, 4.1 Å from the nearest part of the defect, and has 4 Al at 2.39 to 2.51 Å. It was chosen for its initial-state shift.", "r²SCAN": 1.02, "HSE06": 1.02, "PBEsol": 0.95}, {"member": "v_As(-1)", "note": "The As is on or near a site of its own, 4.0 Å from the nearest part of the defect, and has 4 Al at 2.44 to 2.48 Å. It was chosen for its initial-state shift.", "r²SCAN": -0.44, "HSE06": -0.44, "PBEsol": -0.42}], "agreement": {"margin": 0.1, "all methods": {"on_each_member's_sign": {"agree": 10, "disagree": 0}, "on_each_pair's_order": {"agree": 44, "disagree": 0, "too_close_to_tell": 1}}, "HSE06 against r²SCAN": {"on_each_member's_sign": {"agree": 10, "disagree": 0}, "on_each_pair's_order": {"agree": 44, "disagree": 0, "too_close_to_tell": 1}, "mean_difference": 0.011, "mean_absolute_difference_as_percent_of_the_mean_size": 1.2, "mean_absolute_difference_in_changes_between_members_as_percent_of_their_mean_size": 1.5}, "PBEsol against r²SCAN": {"on_each_member's_sign": {"agree": 9, "disagree": 0}, "on_each_pair's_order": {"agree": 35, "disagree": 0, "too_close_to_tell": 1}, "mean_difference": 0.00889, "mean_absolute_difference_as_percent_of_the_mean_size": 8.7, "mean_absolute_difference_in_changes_between_members_as_percent_of_their_mean_size": 9.0}}}]}